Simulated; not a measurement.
{"formula": "Ni2Ta9Se6", "space_group": "P-62m", "property": "plasma frequency and Fermi velocity", "method": {"name": "r²SCAN", "program": "The DFT code and BoltzTraP2 26.3.1", "known_error": "In our tests on 28 metals, its plasma frequencies missed the measured ones by 13% in the median and were mostly too high, most of all in the magnets Fe and FeSn, at 1.7 and 2.6 times the measured."}, "notes": ["BoltzTraP2 interpolated the bands from 2470 irreducible k-points. The sums over the Fermi surface are at 300 K, without spin–orbit coupling. The plasma frequency is Drude's, unscreened. All electrons are taken to have one mean free path λ, which isn't calculated. Correlations that make electrons heavier are left out."], "caution": "Some of these results are doubtful; see the notes after them.", "structure": {"cell": {"a": 10.368, "c": 3.463}, "sites": [["Ni", "2c", "1/3", "2/3", 0], ["Ta", "3f", 0.4555, 0, 0], ["Ta", "6k", 0.2034, 0.7319, 0.5], ["Se", "3f", 0.7124, 0, 0], ["Se", "3g", 0.264, 0, 0.5]], "relaxed_in": "r²SCAN", "starting_structure": "a guess, made by putting other elements into another crystal's structure, and relaxing or resizing it with learned potentials"}, "values": {"plasma_frequency_eV": 1.37, "rms_fermi_velocity_1e5_m_per_s": 2.04, "resistivity_times_mean_free_path_1e-16_ohm_m2": 62.7, "lowest_plasma_frequency_eV": 0.6, "highest_plasma_frequency_eV": 2.21, "resistivity_times_mean_free_path_along_best_axis_1e-16_ohm_m2": 26.1, "resistivity_times_mean_free_path_along_worst_axis_1e-16_ohm_m2": 208}, "ground_state": {"method": "r²SCAN", "program": "dft", "energy_above_hull_meV_per_atom": 27, "magnetic_order": "none"}, "notes_on_the_results": {"notes": ["The plasma frequency is 0.60 eV in the ab plane and 2.21 along c, with a root mean square of 1.37. On their own k-mesh, these sums have 0.33 states per eV and atom at the Fermi level.", "The resistivity times λ is 208 × 10⁻¹⁶ Ω m² in the ab plane and 26.1 along c, with a harmonic mean of 62.7.", "Its free electrons move almost only along one direction. Such a metal often opens a gap by a Peierls distortion, which needs a larger cell or less symmetry than the relaxation allows."]}, "run_times": {"this_property": ["r²SCAN single point with band energies, 14 runs (17 atoms, 176 k-points): from 17 s (bands at 35 k-points) to 4.1 min (bands at 320 k-points) on 16 vCPUs, summing to 27 min.", "BoltzTraP2, band interpolation and Boltzmann transport, 6 runs (17 atoms, 11 bands): from 4 s (35 irreducible k-points) to 89 s (2,470 irreducible k-points) on 4 vCPUs (AMD EPYC), summing to 2.0 min.", "Together these used 7.2 vCPU-hours."]}}